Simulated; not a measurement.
{"formula": "RbSnPO4", "space_group": "P2_1/m", "property": "Bader charges", "method": {"name": "r²SCAN, with Bader's analysis of the density", "program": "our DFT code", "known_error": "In our tests on over 100 crystals, our DFT code's and VASP's mean charges of an element differed by 0.01 e in the median, and by about 0.3 e at most, in perchlorates, where our DFT code's match a calculation with all the electrons."}, "notes": ["Sites are numbered by element in the order of the structure's list, and are given only where an element's atoms differ by 0.05 e or more.", "A Bader charge is not an oxidation state: in a salt it's usually smaller, and in an alloy it also counts how the atoms share the space.", "Our own script averages the atoms' charges, and gives any maximum of the density on a bond between two like atoms of a non-metal or metalloid to those atoms.", "The values leave out spin–orbit coupling.", "The remaining notes are on the crystal's structure and ground state.", "The gap in r²SCAN is typically 20 to 30% too narrow, by our tests."], "structure": {"cell": {"a": 6.915, "b": 5.461, "c": 7.969, "beta": 114.12}, "sites": [["Rb", "2e", 0.2353, 0.25, 0.0223], ["Sn", "2e", 0.2847, 0.25, 0.5414], ["P", "2e", 0.8011, 0.25, 0.2822], ["O", "2e", 0.9102, 0.25, 0.1524], ["O", "2e", 0.9601, 0.25, 0.4883], ["O", "4f", 0.3429, 0.5193, 0.7488]], "relaxed_in": "r²SCAN", "starting_structure": "a guess, made by putting other elements into another crystal's structure, and relaxing or resizing it with learned potentials"}, "values": {"mean_charges_e": {"Rb": 0.89, "Sn": 1.42, "P": 3.85, "O": -1.54}, "charges_of_unlike_sites_e": {"O1": -1.59, "O2": -1.52, "O3": -1.53}, "mean_basin_volumes_Å3": {"Rb": 27.1, "Sn": 29.2, "P": 2.9, "O": 17.4}}, "ground_state": {"method": "r²SCAN", "program": "our DFT code", "energy_above_hull_meV_per_atom": 0, "magnetic_order": "none"}, "notes_on_the_results": {"notes": ["The basins leave out 6% of the cell, where the density is under 0.001 electrons per bohr³."]}, "run_times": {"this_property": ["Our DFT code, r²SCAN single point with Bader charges (14 atoms, 144 k-points): 35 s on 4 vCPUs (Intel Xeon)."]}}